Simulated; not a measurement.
{"title": "Diffusion of Cu through ZrB₂, as an interstitial", "series": ["Cu in conducting borides, oxides and phosphides, between the sites", "Guests in ZrB₂, between the sites"], "method": "Plane-wave PAW DFT in our DFT code, in a neutral periodic cell of the ideal crystal, of fixed size, at 0 K, with no zero-point energy or spin–orbit coupling. The learned potential PET-OMat-S 1.0 proposed starting structures, and gives none of the values. r²SCAN relaxed them with quicker settings: a 2×2×2 k-mesh, a smearing of 0.2 eV, coarser grids, larger cores for a host's late metals, and plane waves that fade out around 390 eV. r²SCAN's energies are single points at those structures, on a 5×5×5 mesh (interpolated from a coarser one) with that cutoff at 450 eV and a search for lower electronic and magnetic states, and are extrapolated from a smearing of 0.1 eV to none. PBEsol, RPBE and optB86b-vdW gave single points on the coarse mesh, with spin only where r²SCAN has moments and with those structures stretched to each one's own lattice, and take r²SCAN's correction for the mesh. HSE06 did likewise at r²SCAN's lattice, for r²SCAN's lowest form and highest saddle alone, though a hybrid on so coarse a mesh is unreliable in a conductor.", "search": "The potential found 14 forms and tried 97 paths between them. r²SCAN then made 26 relaxations, screened the saddles that could matter by single points, and made 19 climbing-image elastic bands, from bent starts. No saddle's vibrations were calculated. The search lets the guest push out a host atom that stays near, but adds no other defect to the ideal crystal. This is diffusion through the perfect lattice, while in a real film grain boundaries are often much faster.", "definitions": "The migration barrier is the highest saddle of the lowest path found on which the guest can travel without end, over the defect's lowest form. The highest saddle over the guest's own element is the solution energy plus the barrier. The guest comes from face-centred cubic Cu. A relaxation volume is by how much the defect would swell the crystal at a fixed shape (which the bulk modulus also assumes), and directions are on the conventional cell's three axes.", "known_errors": "Interstitials' barriers in compounds haven't been checked against measurements. In tests, a final mesh 1.6 times as dense moved 9 barriers by 0.01 eV on average (0.4% of their size, and 0.03 eV at most), and 21 vacancies' formation energies by 0.03 eV on average (1.4% of their size, and 0.13 eV at most). Cells of twice the size moved 14 barriers by 0.09 eV on average (3.0% of their size, and 0.39 eV at most), and 12 vacancies' formation energies by 0.07 eV on average (2.3% of their size, and 0.29 eV at most). VASP in our DFT code's place moved 7 barriers by 0.01 eV on average (0.3% of their size, and 0.02 eV at most), and 4 vacancies' formation energies by 0.01 eV on average (0.3% of their size, and 0.02 eV at most). The search can miss a lower path or form. Of 53 routes that a test searched again, twice as hard and with other potentials, 4 ended with a saddle or a resting form over 0.1 eV lower, and 2 with one that much higher, by up to 23% of the barrier. ", "host": {"name": "ZrB₂", "structure": "AlB₂ type", "space_group": "P6/mmm (191)", "r²SCAN lattice constants, Å": [3.168, 3.168, 3.551], "r²SCAN bulk modulus, GPa": 243, "supercell": "192 sites, at least 12.67 Å from their images", "formation energy, eV per atom": {"r²SCAN": -1.07, "PBEsol": -1.08, "RPBE": -1.0, "optB86b-vdW": -1.05}, "r²SCAN mean Bader charges, e": {"Zr": 1.65, "B": -0.83}, "r²SCAN chemical potentials, in eV from the pure elements'": {"Zr-rich": {"Zr": 0.0, "B": -1.6}, "B-rich": {"Zr": -3.2, "B": 0.0}}}, "values": {"migration barrier, eV": {"r²SCAN": 2.52, "PBEsol": 2.26, "RPBE": 2.54, "optB86b-vdW": 2.41, "HSE06": 2.53}, "solution energy, eV": {"r²SCAN": 6.57, "PBEsol": 6.76, "RPBE": 6.54, "optB86b-vdW": 6.6}, "highest saddle over the guest's own element, eV": {"r²SCAN": 9.09, "PBEsol": 9.01, "RPBE": 9.08, "optB86b-vdW": 9.01}, "directions": "That barrier is for travel within the (0 0 1) plane or any equivalent.", "migration barrier in all three dimensions, eV": {"r²SCAN": 2.67, "PBEsol": 2.51, "RPBE": 2.62, "optB86b-vdW": 2.58}, "with the guest never resting on a host atom's site": {"lowest such form over the lowest of all, eV": {"r²SCAN": 2.26, "PBEsol": 2.03, "RPBE": 2.27, "optB86b-vdW": 2.16}, "migration barrier from that form, eV": {"r²SCAN": 0.26, "PBEsol": 0.23, "RPBE": 0.27, "optB86b-vdW": 0.25}}, "agreement": "r²SCAN, PBEsol, RPBE and optB86b-vdW put the migration barrier from 2.26 to 2.54 eV, a spread of 11% of r²SCAN's value."}, "rates": {"about": "Each is log₁₀ of a rate in s⁻¹, as ν exp(−E/kT) with that functional's energy. ν is 4 THz, the frequency in a sine-shaped well of the limiting hop's r²SCAN height, length and mass. That leaves out the entropy and the number of equivalent hops, which can add two or more decades, and an error of 0.1 eV is 0.75 decades at 400 °C.", "one interstitial's passages over the highest saddle": {"100 °C": {"r²SCAN": -21.5, "PBEsol": -17.9, "RPBE": -21.7, "optB86b-vdW": -20.0}, "400 °C": {"r²SCAN": -6.3, "PBEsol": -4.3, "RPBE": -6.4, "optB86b-vdW": -5.5}, "800 °C": {"r²SCAN": 0.8, "PBEsol": 2.0, "RPBE": 0.7, "optB86b-vdW": 1.3}}}, "the lowest form, in r²SCAN": {"form": "The guest is on a site of B, 0.09 Å from its centre. Empty or shared site: B (1.7 Å from the guest). An atom of B (2.0 Å from the guest) lies off the sites, 1.44 Å from an atom of B. An atom of B (2.0 Å from the guest) lies off the sites, 1.44 Å from an atom of B.", "guest's nearest atoms' distances, Å": {"B": [2.0, 2.0, 2.0, 2.0]}, "guest's moment, μB": 0.0, "relaxation volume, Å³": 21.2, "atoms around the guest (x y z from it, Å)": "B -1.26 1.56 0.00; B -1.98 0.31 0.00; B 0.05 -2.00 0.00; B 1.76 0.96 0.00; Zr 1.67 -0.96 -1.80; Zr 1.67 -0.96 1.80; Zr -1.56 -1.05 -1.85; Zr -1.56 -1.05 1.85; Zr 0.13 1.88 -1.85; Zr 0.13 1.88 1.85; B -1.54 -2.85 0.00; B 1.70 2.76 0.00; B 1.64 -2.81 0.00; B 3.25 -0.02 0.00; B -1.42 3.07 0.00; B -3.37 -0.31 0.00"}, "the highest saddle, in r²SCAN": {"on a hop in which": "the guest moves 0.97 Å", "guest's nearest atoms' distances, Å": {"B": [2.01, 2.01, 2.11, 2.12], "Zr": [2.08, 2.08, 2.58]}, "guest's Bader charge, e": -0.36, "guest's Bader volume, Å³": 10.0, "guest's moment, μB": 0.0, "relaxation volume, Å³": 17.5, "atoms around the guest (x y z from it, Å)": "B 0.00 0.76 -1.86; B 0.00 0.76 1.86; Zr 2.07 -0.24 0.01; Zr -2.07 -0.23 0.01; B 0.00 -1.10 -1.80; B 0.00 -1.10 1.81; Zr 0.00 2.58 0.01; Zr 0.00 -2.89 0.01; B 1.62 1.65 -1.79; B -1.62 1.65 -1.79; B 1.62 1.65 1.80; B -1.62 1.65 1.80; B 1.62 -2.02 -1.78; B -1.62 -2.02 -1.78; B 1.62 -2.02 1.80; B -1.62 -2.02 1.80"}, "path": {"about": "Energies here are r²SCAN's with the quicker settings, over form A, which is the lowest with the final ones. These hops can be repeated without end, and each round advances the guest by 1.58 Å along [1 1 0] on average.", "forms": {"A": {"energy, eV": 0.0, "form": "The guest is on a site of B, 0.09 Å from its centre. Empty or shared site: B (1.7 Å from the guest). An atom of B (2.0 Å from the guest) lies off the sites, 1.44 Å from an atom of B. An atom of B (2.0 Å from the guest) lies off the sites, 1.44 Å from an atom of B."}, "B": {"energy, eV": 2.31, "form": "The guest lies off the sites, 1.26 Å from the nearest."}, "C": {"energy, eV": 2.51, "form": "The guest lies off the sites, 1.59 Å from the nearest."}}, "hops": [{"from": "B", "to": "C", "in which": "the guest moves 0.97 Å", "top, eV": 2.51}, {"from": "C", "to": "B", "in which": "the guest moves 0.97 Å", "top, eV": 2.51}]}, "run_times": ["r²SCAN relaxation of the perfect supercell, in our DFT code (192 atoms): 78 s on 16 vCPUs (AMD EPYC).", "r²SCAN single points at the full cutoff, on the fine mesh with a search for lower electronic states, and on the coarse mesh, in our DFT code, 6 runs (192 to 193 atoms): 702 to 1,222 s each on 16 vCPUs (AMD EPYC).", "single points in PBEsol, RPBE, optB86b-vdW, in our DFT code, 2 runs (192 to 193 atoms): 159 to 1,338 s each on 8 vCPUs (AMD EPYC).", "relaxations of a reference crystal or molecule in each functional, in our DFT code, 8 runs (1 to 36 atoms): 7 to 37 s each on 8 vCPUs (AMD EPYC).", "a search for forms and paths with the learned potential PET-OMat-S 1.0, which only proposes structures (193 atoms): 1,489 s on 8 vCPUs (Intel Xeon).", "a stretch of the search for the lowest path, which is many r²SCAN relaxations and elastic bands, in our DFT code, 5 runs (193 atoms): 3 to 3,321 s each on 16 vCPUs (AMD EPYC).", "single points in HSE06, in our DFT code (193 atoms): 58 s on one H200."]}